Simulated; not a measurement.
{"formula": "CoFeN2", "space_group": "R3m", "property": "orbital make-up of the electronic states", "method": {"name": "r²SCAN, with Löwdin's projections of the states", "program": "our DFT code", "known_error": "In our tests on 61 crystals, our DFT code and VASP agreed within 0.05 eV on a centre and 1 point on a share nine times in ten, but another choice of orbitals often changes a share by 10 to 60% of itself, and typically moves a centre by 0.1 eV, or by 0.3 for an early metal's d and 0.7 for a metal's p."}, "notes": ["Our DFT code projects the states on free atoms' orbitals, made orthogonal by Löwdin's method, and our own script averages over energy, so counts and shares are approximate.", "A shell's centre is the mean energy of the middle 80% of its filled states, over all its element's atoms, and its marks are the means around their 10% and 90% points. Its count includes its share of the bonds, so a formally empty shell has one too.", "What a shell has below the lowest energy that is counted, as in the 2s bands of N, O and F, is left out, so its count can be short.", "Energies are from the Fermi level, and states are counted down to −12 eV. A shell may have gaps between its marks, so its centre is a mean and needn't be a level. Weight in a distant band can pull a mark far out, and the centre too.", "Densities of states are of both spins, and are converged to about 5%, except beside narrow peaks and in dips. Those at the Fermi level are averaged over about 0.1 eV, so beside a steep edge they take in its tail.", "The rest of the states lies in shells that aren't named, such as most elements' outer s, or in no orbital, as between the atoms. Most metals' empty p shells aren't projected on, so their neighbours' counts and shares take in part of that weight.", "The remaining notes are on the crystal's structure and ground state.", "r²SCAN can give a metal moments that are too large, or that the real one lacks, and can choose the wrong order."], "caution": "The crystal's structure or ground state is in some doubt; see the notes after the results.", "values": {"filled_shells": {"Co 3d": {"electrons_per_atom": 7.3, "centre_eV": -2.93, "lower_mark_eV": -6.0, "upper_mark_eV": -0.7}, "Fe 3d": {"electrons_per_atom": 6.2, "centre_eV": -3.71, "lower_mark_eV": -6.4, "upper_mark_eV": -0.9}, "N 2p": {"electrons_per_atom": 4.3, "centre_eV": -5.03, "lower_mark_eV": -6.8, "upper_mark_eV": -1.5}}, "states_at_the_fermi_level_per_eV_per_atom": 0.52, "mean_states_per_eV_per_atom_in_ranges_from_the_fermi_level": {"−1.5 to 0 eV": 0.64, "−0.3 to 0 eV": 0.5, "0 to 0.3 eV": 0.53, "0 to 1.5 eV": 0.64}, "shares_at_the_fermi_level_percent": {"Co 3d": 40, "Fe 3d": 30, "N 2p": 24, "the rest": 5}, "states_at_the_fermi_level_per_eV_per_atom_of_its_element": {"Co 3d": 0.84, "Fe 3d": 0.63, "N 2p": 0.25}}, "structure": {"cell": {"a": 3.073, "c": 15.015}, "sites": [["Co", "3a", 0, 0, 0], ["Fe", "3a", 0, 0, 0.4977], ["N", "3a", 0, 0, 0.3734], ["N", "3a", 0, 0, 0.8742]], "relaxed_in": "r²SCAN", "starting_structure": "a guess, made by putting other elements into another crystal's structure, and relaxing or resizing it with learned potentials"}, "ground_state": {"method": "r²SCAN", "program": "our DFT code", "energy_above_hull_meV_per_atom": 139, "magnetic_order": "antiferromagnetic"}, "notes_on_the_results": {"notes": ["Within 1.5 eV of the Fermi level the density of states, per eV and atom and averaged over about 0.1 eV, is highest (0.95) at +1.15 eV. Within 1.5 eV of the Fermi level it is lowest (0.42) at +0.65 eV.", "The remaining notes are on the crystal's structure and ground state.", "In its magnetic order, a distortion strains the crystal by up to 2.3% and shifts atoms by up to 0.02 Å, which is averaged out in the structure that is given."]}, "run_times": {"this_property": ["Our DFT code, r²SCAN single point with density of states (8 atoms, 588 k-points, 3,718-point k-mesh for the density of states, spin-polarised): 2.1 min on 16 vCPUs (Intel Xeon)."]}}